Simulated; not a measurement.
{"series": "The ideal strength of MnP-type crystals in tension along [1 0 0]", "what_changes": "the crystal", "about": "These values are gathered from the members' own records, and the series may have further members that aren't given here. A pair of members is compared in the methods that have both. The methods disagree on it if two put it in opposite orders, each by more than any stated margin, and it's otherwise too close to tell if one is within that margin. Signs are counted likewise. A percentage is null where the mean size is within the margin. Agreement between methods doesn't show that they're right.", "quantities": [{"quantity": "the peak stress, in GPa", "methods_and_checks": ["The ideal strength is the first peak of the true stress against the engineering strain, along a path that keeps the cell's periodicity and the symmetry that the load leaves. It is an upper bound for a crystal with no defects, and real ones usually fail far below it. Each functional followed its own path in VASP 6.6.1 (a patched build). On the cases calculated so far, the main method missed its check against published measurements, most of them taken from abstracts or at second hand: the limit in tension should be at least the strength of the best whiskers, nanowires and sheets, and was 2.4 times that at the median of 31 axes. But it was over 10% below in 5, mostly fcc metals along [1 1 0], whose measurements are themselves doubtful. Over all, the order was right in 84% of the pairs whose measurements differ by over 30%."], "members": [{"member": "MnP-type NiSi"}, {"member": "MnP-type NiGe", "r2SCAN": 14.6, "PBEsol": 13.0, "RPBE": 10.8}, {"member": "MnP-type PdSi", "note": "In r²SCAN the path becomes unstable at about 14.7% strain and 13.4 GPa, which is 91% of its highest stress, by a soft phonon at q = (0, 0.5, 0). Beyond that the crystal would leave this path. It may fail there, or turn into a less symmetric form that carries more, which wasn't followed.", "r2SCAN": 14.7, "PBEsol": 14.8, "RPBE": 12.8}, {"member": "MnP-type IrSi", "r2SCAN": 18.1, "PBEsol": 12.7, "RPBE": 14.3}, {"member": "MnP-type PtSi", "note": "In r²SCAN this structure is unstable, or nearly so, even with no load: its lowest phonon is 0.87i THz at Γ, and its stiffness's least eigenvalue 54 GPa. So the values are those of a crystal that may distort only as far as its cell and symmetry allow. The real crystal is stable. ", "r2SCAN": 9.85, "PBEsol": 12.5, "RPBE": 8.52}]}, {"quantity": "the strain at the peak, in per cent", "methods_and_checks": ["The ideal strength is the first peak of the true stress against the engineering strain, along a path that keeps the cell's periodicity and the symmetry that the load leaves. It is an upper bound for a crystal with no defects, and real ones usually fail far below it. Each functional followed its own path in VASP 6.6.1 (a patched build). On the cases calculated so far, the main method missed its check against published measurements, most of them taken from abstracts or at second hand: the limit in tension should be at least the strength of the best whiskers, nanowires and sheets, and was 2.4 times that at the median of 31 axes. But it was over 10% below in 5, mostly fcc metals along [1 1 0], whose measurements are themselves doubtful. Over all, the order was right in 84% of the pairs whose measurements differ by over 30%."], "members": [{"member": "MnP-type NiSi"}, {"member": "MnP-type NiGe", "r2SCAN": 24.0, "PBEsol": 25.0, "RPBE": 25.0}, {"member": "MnP-type PdSi", "note": "In r²SCAN the path becomes unstable at about 14.7% strain and 13.4 GPa, which is 91% of its highest stress, by a soft phonon at q = (0, 0.5, 0). Beyond that the crystal would leave this path. It may fail there, or turn into a less symmetric form that carries more, which wasn't followed.", "r2SCAN": 17.5, "PBEsol": 21.4, "RPBE": 20.0}, {"member": "MnP-type IrSi", "r2SCAN": 5.6, "PBEsol": 4.6, "RPBE": 5.6}, {"member": "MnP-type PtSi", "note": "In r²SCAN this structure is unstable, or nearly so, even with no load: its lowest phonon is 0.87i THz at Γ, and its stiffness's least eigenvalue 54 GPa. So the values are those of a crystal that may distort only as far as its cell and symmetry allow. The real crystal is stable. ", "r2SCAN": 12.5, "PBEsol": 17.5, "RPBE": 12.5}]}]}